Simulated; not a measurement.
{"material": "P3₁21 IrGe₄(10-10) on Pc Ag₂ZnSiS₄(010)", "family": "metals on semiconductors and insulators", "design": {"substrate": "Ag2ZnSiS4", "film": "IrGe4", "fit": 1}, "method": "One abrupt interface between two stoichiometric slabs in vacuum, at 0 K, with the film strained to the substrate. Indices are on the axes of each space group's standard setting. Each crystal was relaxed beforehand in r²SCAN+rVV10 in VASP. The learned potential PET-MAD ranked its faces and endings, and with D3 chose the arrangement, and but for magnetic metals and some other magnets set the film's thinning and inner displacements and each slab's far face, which DFT holds as they are. r²SCAN+rVV10 in our DFT code (PAW, 480 eV, dipole correction) relaxed up to 6 Å on each side of the interface, and the same atoms of each slab alone, for up to three pairs of endings. The values are those of the pair with the highest work of separation less the cost of its two cuts, which is the potential's less what the bare slabs gain in DFT. Band edges are those of the unstrained bulk crystals in HSE06, plus any spin–orbit shift from r²SCAN in VASP, lined up by the atoms' potentials in each slab's middle, and followed to the interface along any field there.", "check_against_measurements": {"summary": "The barriers were compared with published measurements on 249 pairs, whatever face was measured and with a pair's two barriers related by its measured gap, and were 0.45 eV off for electrons and 0.53 for holes (root mean square), with the largest misses on wide gaps. Their differences between two substrates under one metal beat predicting none, though for electrons only narrowly without the gaps of over 5 eV, but those between two metals on one substrate didn't: they were 0.44 eV off against 0.38, though 70% of those measured at 0.2 eV or more had the right sign. The works were compared with those of 62 pairs, mostly from liquid drops on ceramics or glass and then raised by 28% (the median by which the solid metals' calculated surface energies exceed their liquids' measured surface tensions), and were 0.76 J/m² too high on average, most of all on nitrides, SiC and diamond, and their differences were worse than predicting none (1.04 against 0.54 J/m²). The dipole is unchecked. Where two metals' barriers were calculated to differ by 0.65 eV or more, the measured difference was typically a third of that, so a ranking of metals is the calculation's, and may not hold in real contacts. The 25 electron barriers that were calculated at 0.6 eV or less, with 1.5 eV or more for holes, were 0.5 eV too low on average. About a fifth of the library was added after this comparison: most of its magnets, ordered alloys and semimetals, every crystal of over 24 atoms, and those with Pr, Nd or a noble gas. Eleven electron barriers with those metals, seven of them Cr's, were then 0.77 eV off, or 0.43 without Cr on BN, which was 2.2 eV too low. Three more were stopped unfinished.", "properties": {"electron barrier": {"bar": "missed, with an error in a change of substrate of 0.63 eV, against a bar of 0.40 and 1.31 for predicting no change", "least_change_taken_as_resolved": "0.65 eV"}, "hole barrier": {"bar": "missed, with an error in a change of substrate of 0.80 eV, against a bar of 0.40 and 1.71 for predicting no change", "least_change_taken_as_resolved": "0.8 eV"}}, "failed": {"a barrier's change between two metals on one substrate": "an error of 0.44 eV, against a bar of 0.40 and 0.38 for predicting no change", "work of separation": "an error in a change of 1.04 J/m², against a bar of 0.45 and 0.54 for predicting no change"}}, "known_limit": "Against measurements of liquid metals on crystals with a gap, this method's works of separation did worse than predicting no change. They are those of ideal, clean faces, and can be many times the measured ones, above all on diamond, SiC and nitrides.", "warnings": ["Nothing tests how far the two crystals would react in time, or whether this interface could be grown. Other faces, endings or oxygen contents can give very different values."], "substrate": {"formula": "Ag2ZnSiS4", "space_group": "Pc", "lattice_lengths_A": [6.402, 6.529, 10.095], "face": "(010)", "cells_in_the_ending": 1, "outer_planes_before_relaxing": "AgZnS₂, SiS at 1.0 Å, AgS at 1.3 Å", "on_the_relaxed_bare_face": "each element's outermost atom lies at a depth of 0.0 Å for S, 0.9 Å for Ag, 1.1 Å for Zn and 1.1 Å for Si", "hse06_gap_eV": 2.98, "r2scan_rvv10_gap_without_spin_orbit_coupling_eV": 2.24, "spin_orbit_coupling_included": true, "bare_ionisation_energy_eV": 6.68, "bare_electron_affinity_eV": 3.7}, "film": {"formula": "IrGe4", "space_group": "P3_121", "lattice_lengths_A": [6.206, 6.206, 7.779], "face": "(10-10)", "cells_in_the_ending": 1, "outer_planes_before_relaxing": "IrGe, Ge at 0.7 Å, Ge₂ at 1.3 Å, Ge at 1.9 Å (the cut goes through a plane of IrGe₂, and leaves it partly filled, with IrGe)", "on_the_relaxed_bare_face": "each element's outermost atom lies at a depth of 0.0 Å for Ge and 0.1 Å for Ir", "note": "The lattice lengths are the unstrained crystal's, and the bare levels the strained film's.", "bare_work_function_eV": 4.39}, "fit": "1 cell of IrGe₄(10-10) on 1 of Ag₂ZnSiS₄(010), with [1-210] along [100], in 50.3 Å² and 93 atoms; the film is strained by +3.2% and +0.9% in the plane and −1.6% along its normal", "values": {"electron_barrier_eV": 0.79, "hole_barrier_eV": 2.19, "work_of_separation_J_per_m2": 0.94, "shortest_distance_across_A": 2.45, "interface_dipole_eV": -0.1}, "standard_errors": {}, "definitions": {"electron_barrier_eV": "The substrate's conduction edge less the Fermi level.", "hole_barrier_eV": "The Fermi level less the substrate's valence edge.", "work_of_separation_J_per_m2": "The energy to part the interface into two relaxed slabs, with the film still strained.", "shortest_distance_across_A": "The shortest distance between an atom of the substrate and one of the film.", "interface_dipole_eV": "How far joining raises the film's levels against the substrate's, from where a common vacuum level puts them."}, "search": ["the learned potential PET-MAD, with D3's dispersion, relaxed 48 placings of 3 pairs of endings, and has a work of separation of 0.93 J/m² for this one", "Ag₂ZnSiS₄ ends, before relaxing and in one cell of its face, in AgZnS₂, SiS at 1.0 Å, AgS at 1.3 Å", "IrGe₄ ends, before relaxing and in one cell of its face, in IrGe, Ge at 0.7 Å, Ge₂ at 1.3 Å, Ge at 1.9 Å (the cut goes through a plane of IrGe₂, and leaves it partly filled, with IrGe)", "IrGe₄ is chiral, and the search may have laid it in either hand"], "other_endings": ["in the same DFT with IrGe₄ ending in Ge, Ge at 0.8 Å, IrGe₂ at 1.2 Å, Ge at 1.6 Å (the cut goes through a plane of Ge₂, and leaves it partly filled, with Ge), which ranks 0.13 J/m² behind: electron barrier 1.23 eV, hole barrier 1.75 eV, dipole −0.43 eV and work of separation 0.81 J/m², with a bare work function of 4.51 eV for IrGe₄ and Ge–S nearest across (its joined cell's furthest atom, of Ag, moved 1.07 Å; less sure, for a rearranged bare slab)", "in the same DFT with IrGe₄ ending in Ge, Ge at 0.7 Å, IrGe at 1.2 Å, Ge at 1.6 Å (the cut goes through a plane of Ge₂, and leaves it partly filled, with Ge), which ranks 0.13 J/m² behind: electron barrier 1.49 eV, hole barrier 1.49 eV, dipole −0.64 eV and work of separation 0.78 J/m², with a bare work function of 4.56 eV for IrGe₄ and Ge–S nearest across (its joined cell's furthest atom, of Ge, moved 0.65 Å)"], "bonding": "shortest distance across 2.45 Å (Ge–S, the film's atom first); contacts within 1.17 times their covalent radii and 0.7 Å of both atoms' shortest: Ge–S 4.0 per nm² at 2.45–2.50 Å, Ir–S 2.0 per nm² at 2.58 Å, Ge–Zn 2.0 per nm² at 2.60 Å, Ir–Zn 2.0 per nm² at 2.61 Å, Ge–Ag 4.0 per nm² at 2.74–2.95 Å, Ir–Ag 2.0 per nm² at 2.89 Å", "structure": {"cell_A": [[6.402, 0.0, 0.0], [-0.065, 7.858, 0.0], [0.0, 0.0, 48.0]], "symbols": "S Ag S Zn S Si Ag S S Ag Si S Zn S Ag S S Ag S Zn S Si Ag S S Ag Si S Zn S Ag S S Ag S Zn S Si Ag S S Ag Si S Zn S Ag S Ge Ge Ir Ge Ge Ge Ge Ge Ir Ge Ge Ge Ge Ir Ge Ge Ge Ir Ge Ge Ge Ge Ge Ir Ge Ge Ge Ge Ir Ge Ge Ge Ir Ge Ge Ge Ge Ge Ir Ge Ge Ge Ge Ir Ge", "substrate_atoms": 48, "positions_from_the_learned_potential_A": [[3.69, 6.22, 6.86], [5.93, 5.83, 7.74], [4.04, 1.84, 7.18], [6.16, 1.88, 7.92], [1.08, 0.06, 7.79], [3.24, 0.03, 8.0], [3.35, 4.12, 8.21], [0.75, 3.83, 8.56], [3.79, 7.84, 10.08], [-0.06, 7.83, 10.14], [0.01, 3.99, 10.56], [4.28, 4.07, 10.63], [3.19, 5.99, 11.34], [0.85, 5.76, 11.39], [3.09, 1.98, 11.4], [0.6, 2.17, 11.53], [3.78, 6.13, 13.61], [6.26, 5.9, 13.74], [4.05, 1.79, 13.76], [6.38, 2.03, 13.78], [1.09, 0.14, 14.53], [3.22, 0.04, 14.63], [3.17, 3.93, 14.84], [0.65, 3.87, 15.01], [3.82, 7.8, 16.66], [-0.06, 7.86, 16.83], [-0.02, 3.97, 17.03], [4.26, 4.07, 17.13], [3.14, 5.96, 17.89], [0.82, 5.72, 17.9], [3.09, 1.98, 17.92], [0.61, 2.2, 18.06], [3.7, 6.14, 20.2], [6.17, 6.1, 20.18], [4.04, 1.79, 20.35], [6.35, 2.06, 20.25], [1.06, 0.22, 21.06], [3.17, 0.06, 21.23], [3.08, 3.91, 21.31], [0.56, 3.98, 21.36], [3.67, 7.81, 23.32], [6.14, 7.44, 23.16], [6.36, 3.84, 23.37], [4.24, 3.98, 23.64], [3.2, 5.9, 24.54], [0.85, 5.54, 24.35], [3.12, 1.84, 25.0], [0.52, 1.97, 24.2], [4.23, 7.14, 41.14], [0.59, 0.31, 40.92], [4.7, 1.4, 40.1], [0.19, 5.39, 40.62], [2.7, 5.41, 40.19], [0.29, 2.86, 39.96], [4.06, 3.53, 39.09], [2.39, 1.18, 39.14], [1.21, 6.77, 38.59], [5.5, 0.11, 38.24], [0.23, 4.57, 37.86], [3.51, 6.38, 37.65], [2.06, 2.87, 37.15], [4.37, 4.17, 36.69], [5.61, 1.94, 36.4], [1.0, 7.16, 36.14], [3.61, 0.27, 35.43], [1.36, 1.57, 35.05], [2.9, 5.49, 35.05], [5.8, 5.5, 35.04], [3.59, 2.87, 34.65], [0.99, 3.82, 33.91], [5.63, 1.16, 33.68], [4.36, 6.8, 33.36], [2.18, 0.23, 33.0], [3.48, 4.57, 32.49], [0.26, 6.41, 32.31], [5.35, 2.91, 31.8], [1.18, 4.19, 31.43], [2.43, 1.97, 31.11], [4.2, 7.16, 30.87], [0.43, 0.32, 30.18], [4.59, 1.56, 29.74], [6.05, 5.48, 29.74], [2.59, 5.5, 29.75], [0.43, 2.93, 29.36], [4.19, 3.86, 28.7], [2.52, 1.05, 28.35], [1.09, 6.81, 28.18], [5.37, 0.16, 27.66], [0.07, 5.16, 26.68], [3.33, 6.46, 27.0], [1.87, 3.14, 27.0], [4.24, 4.16, 26.28], [5.82, 2.27, 26.31]], "relaxed_positions_A": [[3.69, 6.22, 6.86], [5.93, 5.83, 7.74], [4.04, 1.84, 7.18], [6.16, 1.88, 7.92], [1.08, 0.06, 7.79], [3.24, 0.03, 8.0], [3.35, 4.12, 8.21], [0.75, 3.83, 8.56], [3.79, 7.84, 10.08], [-0.06, 7.83, 10.14], [0.01, 3.99, 10.56], [4.28, 4.07, 10.63], [3.19, 5.99, 11.34], [0.85, 5.76, 11.39], [3.09, 1.98, 11.4], [0.6, 2.17, 11.53], [3.78, 6.13, 13.61], [6.26, 5.9, 13.74], [4.05, 1.79, 13.76], [6.38, 2.03, 13.78], [1.09, 0.14, 14.53], [3.22, 0.04, 14.63], [3.17, 3.93, 14.84], [0.65, 3.87, 15.01], [3.82, 7.8, 16.66], [-0.06, 7.86, 16.83], [-0.02, 3.97, 17.03], [4.26, 4.07, 17.13], [3.14, 5.96, 17.89], [0.82, 5.72, 17.9], [3.09, 1.98, 17.92], [0.61, 2.2, 18.06], [3.7, 6.12, 20.19], [6.15, 6.04, 20.19], [4.0, 1.77, 20.35], [6.32, 2.02, 20.27], [1.04, 0.17, 21.05], [3.15, 0.03, 21.24], [3.08, 3.92, 21.38], [0.56, 3.94, 21.34], [3.66, 7.8, 23.32], [6.13, 7.54, 23.23], [6.36, 3.82, 23.37], [4.25, 3.9, 23.68], [3.2, 5.85, 24.52], [0.84, 5.56, 24.28], [3.17, 1.74, 25.24], [0.6, 1.99, 24.21], [4.25, 7.2, 41.14], [0.6, 0.37, 40.92], [4.71, 1.46, 40.1], [0.2, 5.45, 40.62], [2.72, 5.47, 40.18], [0.3, 2.92, 39.95], [4.08, 3.6, 39.09], [2.41, 1.24, 39.14], [1.23, 6.84, 38.59], [5.52, 0.17, 38.24], [0.25, 4.63, 37.85], [3.53, 6.44, 37.65], [2.07, 2.93, 37.15], [4.38, 4.23, 36.68], [5.63, 2.0, 36.4], [1.02, 7.22, 36.14], [3.63, 0.33, 35.43], [1.37, 1.63, 35.04], [2.91, 5.56, 35.05], [5.82, 5.56, 35.04], [3.6, 2.93, 34.64], [1.01, 3.88, 33.91], [5.65, 1.23, 33.67], [4.37, 6.87, 33.36], [2.2, 0.3, 33.0], [3.5, 4.63, 32.49], [0.28, 6.47, 32.31], [5.36, 2.97, 31.8], [1.2, 4.25, 31.43], [2.49, 2.03, 31.13], [4.22, 7.2, 30.86], [0.46, 0.36, 30.18], [4.61, 1.62, 29.7], [6.06, 5.54, 29.73], [2.59, 5.57, 29.76], [0.5, 2.93, 29.39], [4.23, 3.93, 28.69], [2.55, 1.09, 28.35], [1.1, 6.88, 28.12], [5.34, 0.14, 27.69], [0.09, 5.2, 26.63], [3.32, 6.44, 27.05], [1.76, 3.19, 27.08], [4.27, 4.21, 26.24], [5.85, 2.26, 26.36]], "largest_force_eV_per_A": 0.055}, "run_times": ["structure search with the learned potential PET-MAD and D3 (93 atoms): 304 s on 16 vCPUs (AMD EPYC).", "r²SCAN+rVV10 potentials and edges of a bulk crystal in our DFT code (16 atoms): 14 s on 16 vCPUs (AMD EPYC).", "HSE06 band edges of a bulk crystal in our DFT code (16 atoms): 9 s on 16 vCPUs (AMD EPYC).", "r²SCAN+rVV10 relaxation of a slab in our DFT code, 7 runs (45 to 93 atoms): 60 to 370 s each on 16 vCPUs (Intel Xeon).", "r²SCAN+rVV10 single point of a slab in our DFT code, 7 runs (45 to 93 atoms): 63 to 710 s each on 16 vCPUs (Intel Xeon)."]}